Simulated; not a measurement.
{"formula": "Na2Pb2(CO3)3", "space_group": "Amm2", "property": "Bader charges", "method": {"name": "r²SCAN, with Bader's analysis of the density", "program": "our DFT code", "known_error": "In our tests on over 100 crystals, our DFT code's and VASP's mean charges of an element differed by 0.01 e in the median, and by about 0.3 e at most, in perchlorates, where our DFT code's match a calculation with all the electrons."}, "notes": ["A Bader charge is not an oxidation state: in a salt it's usually smaller, and in an alloy it also counts how the atoms share the space.", "Our own script averages the atoms' charges, and gives any maximum of the density on a bond between two like atoms of a non-metal or metalloid to those atoms.", "The values leave out spin–orbit coupling.", "The remaining notes are on the crystal's structure and ground state.", "The gap in r²SCAN is typically 20 to 30% too narrow, by our tests.", "With spin–orbit coupling a gap in r²SCAN is usually too narrow, so it needn't be nearer the real one than the gap without."], "values": {"mean_charges_e": {"Na": 0.91, "Pb": 1.5, "C": 2.34, "O": -1.31}, "mean_basin_volumes_Å3": {"Na": 9.0, "Pb": 20.4, "C": 3.4, "O": 16.0}}, "structure": {"cell": {"a": 5.142, "b": 11.768, "c": 7.443}, "sites": [["Na", "2a", 0, 0, 0], ["Na", "2b", 0.5, 0, 0.3006], ["Pb", "4d", 0, 0.216, 0.4147], ["C", "2a", 0, 0, 0.6163], ["C", "4e", 0.5, 0.1917, 0.0697], ["O", "2a", 0, 0, 0.4401], ["O", "4d", 0, 0.0949, 0.6997], ["O", "4e", 0.5, 0.2123, 0.487], ["O", "8f", 0.283, 0.143, 0.1106]], "relaxed_in": "r²SCAN", "starting_structure": "a guess, made by putting other elements into another crystal's structure, and relaxing or resizing it with learned potentials"}, "ground_state": {"method": "r²SCAN", "program": "our DFT code", "energy_above_hull_meV_per_atom": 1, "magnetic_order": "none"}, "notes_on_the_results": {"notes": ["The basins leave out 5% of the cell, where the density is under 0.001 electrons per bohr³."]}, "run_times": {"this_property": ["Our DFT code, r²SCAN single point with Bader charges (16 atoms, 192 k-points): 60 s on 4 vCPUs (Intel Xeon)."]}}